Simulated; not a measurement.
{"material": "amorphous As₁₈Si₅Se₆₃.₉Te₁₃.₁", "family": "chalcogenide glasses", "design": {"Ge": 0, "As": 18, "Sb": 0, "Si": 5, "Ga": 0, "chalcogens": {"Se": 83, "Te": 17}}, "nominal_atomic_percent": {"As": 18, "Si": 5, "Se": 63.91, "Te": 13.09}, "method": "One small cell of this glass, which a learned potential quenched from the melt. r²SCAN-D3 in the DFT code relaxed the atoms without spin, in a cell whose volume the potential had set, and HSE06 was run on the result. A gap lies between a cell's highest filled and lowest empty levels at Γ. The gap without tail states leaves about four orbitals per hundred atoms out of each band. The formation energy is from the elements' crystals, with no correction. The quench is many orders of magnitude faster than any real melt's, and the glass has no hydrogen or pores, so a deposited film may be denser or lighter. This composition may crystallise or unmix when it is really melted. In tests r²SCAN-D3 lowered the potential's resting cells by 20 to 75 meV/atom, so the potential's structures are approximate.", "check_against_measurements": "None of these values has been checked against measurements.", "atoms_in_the_cell": {"As": 14, "Se": 49, "Si": 4, "Te": 10}, "shows_crystalline_order": false, "formation_energy_ev_per_atom": -0.048, "r2scan_gap_ev": 1.133, "r2scan_gap_without_tail_states_ev": 1.602, "hse06_gap_ev": 1.649, "hse06_gap_without_tail_states_ev": 2.129, "relaxation": {"converged": true, "steps": 37, "energy_change_ev": -2.597, "largest_force_left_ev_per_angstrom": 0.035}, "structure_from_the_learned_potential": {"cubic_cell_side_angstrom": 13.455, "positions_angstrom": {"As": [[9.301, 5.256, 9.298], [11.778, 10.102, 8.707], [6.306, 3.344, 8.683], [6.658, 7.726, 0.587], [9.065, 1.162, 0.412], [11.709, 2.242, 5.373], [2.569, 10.642, 1.288], [3.762, 12.048, 8.299], [12.883, 11.166, 2.918], [11.161, 10.122, 12.065], [7.77, 13.319, 9.12], [4.51, 5.466, 6.431], [12.99, 5.554, 0.906], [2.93, 11.522, 4.834]], "Se": [[4.83, 3.432, 10.641], [9.991, 10.383, 4.256], [8.388, 5.761, 7.075], [12.0, 6.492, 12.371], [12.542, 2.167, 13.413], [6.561, 9.546, 12.411], [1.831, 3.8, 8.392], [7.577, 6.548, 10.4], [12.338, 12.19, 5.074], [2.805, 6.616, 5.117], [9.501, 11.895, 11.84], [3.56, 10.179, 6.788], [3.871, 0.378, 0.686], [5.1, 12.43, 4.188], [0.692, 9.25, 0.444], [8.394, 3.071, 9.843], [0.297, 12.201, 12.047], [10.438, 2.628, 12.46], [0.854, 7.399, 1.896], [6.714, 11.086, 8.932], [1.295, 12.51, 2.145], [6.967, 2.316, 13.429], [7.578, 11.7, 1.662], [0.119, 0.743, 4.989], [8.43, 8.641, 3.705], [2.141, 5.819, 11.434], [13.042, 4.006, 4.411], [9.394, 13.262, 7.323], [6.003, 1.032, 7.981], [11.39, 5.68, 4.281], [11.392, 12.544, 1.593], [13.436, 8.701, 5.767], [8.598, 3.679, 5.993], [8.907, 0.537, 4.005], [10.316, 8.884, 10.181], [4.461, 6.847, 0.072], [2.936, 9.575, 3.407], [6.576, 3.41, 4.786], [9.524, 2.274, 2.513], [11.413, 8.503, 6.932], [5.735, 0.472, 12.688], [4.283, 6.615, 8.551], [1.053, 6.801, 6.653], [10.857, 5.89, 2.007], [12.003, 2.749, 7.747], [10.006, 8.992, 0.424], [3.368, 3.322, 6.671], [3.497, 10.935, 10.469], [0.371, 9.236, 9.687]], "Si": [[3.343, 4.898, 9.717], [8.412, 10.538, 13.326], [1.265, 11.266, 10.185], [9.515, 12.113, 2.811]], "Te": [[8.033, 5.825, 12.761], [4.624, 1.197, 3.018], [4.414, 4.85, 1.663], [8.056, 9.381, 7.612], [13.26, 5.181, 10.556], [6.516, 9.141, 5.32], [11.334, 0.537, 8.812], [1.217, 12.869, 8.249], [6.724, 5.347, 3.078], [0.498, 1.271, 11.475]]}}, "structure_relaxed_by_dft": {"cubic_cell_side_angstrom": 13.455, "positions_angstrom": {"As": [[9.184, 5.074, 9.953], [11.74, 10.117, 9.193], [6.464, 3.237, 8.301], [6.195, 7.382, 0.335], [9.129, 1.177, 0.537], [11.666, 2.204, 5.486], [2.743, 10.875, 1.579], [3.924, 12.292, 8.432], [12.839, 11.191, 3.007], [10.807, 9.67, 12.265], [7.804, 13.274, 8.826], [4.332, 5.681, 5.645], [0.132, 5.906, 0.857], [2.968, 11.744, 5.008]], "Se": [[4.663, 3.057, 9.913], [9.825, 10.341, 4.456], [9.413, 5.82, 7.613], [12.493, 6.439, 12.199], [12.633, 2.281, 13.384], [5.947, 9.431, 12.579], [1.89, 3.74, 7.562], [7.203, 6.503, 10.238], [12.62, 12.289, 5.171], [2.112, 6.469, 4.969], [9.18, 11.452, 11.983], [3.732, 10.388, 6.865], [3.884, 0.868, 0.707], [5.14, 12.561, 4.255], [1.551, 9.253, 0.23], [8.329, 2.871, 9.816], [0.048, 12.402, 11.857], [10.425, 2.778, 12.728], [13.32, 8.214, 1.524], [6.736, 11.053, 9.008], [1.105, 12.581, 2.067], [7.156, 2.499, 0.085], [7.361, 11.375, 1.775], [0.145, 0.943, 4.845], [8.456, 8.454, 3.98], [2.341, 5.642, 10.835], [12.95, 4.223, 5.088], [9.681, 12.753, 7.467], [6.397, 1.048, 7.272], [11.552, 5.801, 4.096], [11.191, 12.086, 1.438], [0.407, 9.34, 6.391], [9.133, 3.878, 6.313], [8.874, 0.303, 3.961], [10.361, 8.446, 10.202], [4.134, 7.128, 1.592], [2.746, 9.728, 3.682], [7.18, 3.81, 5.043], [9.901, 1.985, 2.662], [11.631, 9.144, 6.961], [5.837, 0.738, 12.766], [4.535, 6.365, 7.92], [1.115, 7.133, 6.961], [11.431, 5.323, 1.807], [11.833, 2.611, 7.891], [9.417, 8.462, 0.38], [3.685, 3.359, 6.094], [3.49, 11.192, 10.54], [0.454, 9.388, 9.928]], "Si": [[3.369, 4.715, 9.025], [7.963, 10.167, 13.412], [1.259, 11.517, 10.168], [9.363, 11.835, 2.783]], "Te": [[5.607, 5.562, 11.93], [4.443, 1.272, 3.123], [4.988, 4.781, 2.123], [7.735, 9.202, 7.642], [13.295, 4.911, 10.365], [6.318, 9.177, 5.241], [11.404, 0.345, 9.048], [1.363, 13.123, 8.242], [7.54, 5.335, 2.983], [0.304, 1.501, 11.224]]}}, "run_times": ["a learned potential's quench at 0.5 K/ps in LAMMPS, 4 melts to a run, 4 runs (399 to 401 atoms): 4,193 to 4,306 s each on 4 vCPUs (Intel Xeon).", "a learned potential's quench of 6 small cells in LAMMPS (78 atoms): 222 s on 4 vCPUs (AMD EPYC).", "r²SCAN-D3 relaxation, 6 runs (77 to 80 atoms): 267 to 848 s each on 16 vCPUs (AMD EPYC, Intel Xeon).", "r²SCAN-D3 single point, 6 runs (77 to 80 atoms): 11 to 21 s each on 16 vCPUs (AMD EPYC, Intel Xeon).", "HSE06 single point, 6 runs (77 to 80 atoms): 30 to 79 s each on 16 vCPUs (AMD EPYC, Intel Xeon)."]}